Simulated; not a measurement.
{"series": "The size of Os on a site of Si in crystals with a gap, at the charge 0", "what_changes": "the host", "about": "These values are gathered from the members' own records, and the series may have further members that aren't given here. A pair of members is compared in the methods that have both. The methods disagree on it if two put it in opposite orders, each by more than any stated margin, and it's otherwise too close to tell if one is within that margin. Signs are counted likewise. A percentage is null where the mean size is within the margin. Agreement between methods doesn't show that they're right.", "quantities": [{"quantity": "the relaxation volume, in Å³", "methods_and_checks": ["Plane-wave PAW DFT, from supercells' stresses, with each method on its own lattice. Against measurements, and as a share of their mean size, HSE06 missed the volumes of 12 dopants in Si, Ge, GaAs and diamond by 20% on average, the pressure shifts of 16 levels in Si, Ge, GaAs and InP by 19%, and the traceless dipoles of 6 defects in Si and diamond by 26%, with every clear sign right. Most of those levels' shifts are largely the band's own. No other host was checked, and so no oxide or nitride."], "members": [{"member": "4H-SiC", "HSE06": 6.1, "DD-r²SCAN": 6.2, "r²SCAN": 6.2}, {"member": "SiGe ordered as zinc blende", "note": "The search met a lower arrangement of the same atoms, as another defect or with the host rebuilt, so this one is only metastable.", "HSE06": 0.1, "DD-r²SCAN": 0.3, "r²SCAN": 0.3}, {"member": "silicon", "HSE06": -1.8, "DD-r²SCAN": -1.7, "r²SCAN": -1.8}, {"member": "α-quartz", "note": "This volume may depend on the supercell."}, {"member": "β-Si3N4", "HSE06": 6.7, "DD-r²SCAN": 6.8, "r²SCAN": 7.1}]}]}